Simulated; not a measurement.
{"title": "Ordered monolayers of R–PO(OH)₂ (R = 11-hydroxyundecyl) on bare Au(111)", "method": "Plane-wave PAW DFT in VASP 6.6.1, at 0 K with no vibrations. rev-vdW-DF2 relaxed the structures, and r²SCAN+rVV10, optB88-vdW and BEEF-vdW are single points on those. The three vdW-DFs use VASP's recommended PAW datasets at 500 eV, and r²SCAN+rVV10 harder ones at 600 eV. The single points have real-space projectors, a dipole correction and on a metal a finer mesh of k-points than the relaxations. Smearing is Gaussian, of 0.15 eV on a metal and otherwise 0.03, and energies are extrapolated to none. At each density, rigid molecules with extended chains were packed from random starts, the learned potential PET-MAD-S with D3 relaxed and varied the best of those, and DFT relaxed the lowest few. The free molecule is the lowest of up to four conformers, with its chain extended. A second search on the potential began from the lowest arrangements of the heads and their protons that it had found with ethyl tails.", "known_errors": "This kind of calculation missed our marks against measured monolayers, each of which was compared at its measured density, or else at the one with the lowest energy per molecule. For 33 layers the change of work function was off by 0.5 to 0.6 eV (69 to 87%, by the functional), mostly too negative, which is about as poor as guessing one value. Only 8 of those were measured from a clean face, and there rev-vdW-DF2 was off by 0.4 eV (56%). The tilts of 22 were off by 23° (109%), mostly too large. The thicknesses of 13 were off by 18%, and the densities of 18 by 19%, both mostly too small. The energies are unchecked. A second, harder search of 55 random layers found a packing over 0.1 eV lower for 3 of them, by up to 0.3 eV (16%). It moved their changes of work function, which depend strongly on the packing, by about 0.14 eV (12%) on average, and by up to 1.6 eV. Finer k-points moved 16 layers' energies by at most 0.02 eV (0.3% on average). The layer is a perfect crystal with at most three molecules in its cell, on a flat face. So small a cell can space the heads unevenly, which overstates a layer's crowding. A real layer has disordered chains, domains and pinholes, and may rebuild the face, as thiolates do on Cu, Ag and Au by binding adatoms. The search started from the stated form of the head, with acidic protons free to move, so another form may be lower. No barrier to forming the layer, or to its falling apart, was calculated. The energies leave out the entropy that a gas loses on binding, and any solvent, so they don't by themselves say which density forms. ", "face": {"name": "bare Au(111)", "made": "The slab was cut from the bulk crystal, with 4 atomic layers. The lowest 2 are held at the bulk's places. It keeps the lattice constants of r²SCAN+rVV10, and was relaxed again in each layer's own cell.", "caveat": "The slab lacks the real face's herringbone reconstruction."}, "molecule": {"formula": "C₁₁H₂₅O₄P", "smiles": "OP(=O)(O)CCCCCCCCCCCO", "R": "11-hydroxyundecyl"}, "equation": "R–PO(OH)₂ → RPO₃H* + ½ H₂", "notation": "* marks what is on the face, and a negative energy is downhill from the clean face and the gas. A tilt is from the face's normal, and the thickness runs from the clean face's highest atom to each molecule's highest, both other than H, and is averaged over the cell's molecules. The change of work function is that of the vacuum level over the face, against that under the slab.", "layers": [{"molecules_per_nm²": 4.58, "area_per_molecule_Å²": 21.8, "molecules_in_the_cell": 1, "k_points": "9×9", "energy_of_the_equation_per_molecule_eV": {"rev-vdW-DF2": -1.39, "r²SCAN+rVV10": -1.58, "optB88-vdW": -1.91, "BEEF-vdW": -0.72}, "energy_per_area_in_rev-vdW-DF2_eV_per_nm²": -6.4, "change_of_work_function_eV": {"rev-vdW-DF2": -0.92, "r²SCAN+rVV10": -0.77, "optB88-vdW": -0.87, "BEEF-vdW": -0.65}, "work_function_of_the_clean_slab_eV": {"rev-vdW-DF2": 5.44, "r²SCAN+rVV10": 5.25, "optB88-vdW": 5.46, "BEEF-vdW": 5.34}, "tilt_of_each_tail_degrees": [38], "thickness_Å": 15.0, "gauche_bonds_within_the_cell's_tails": 0, "each_molecule's_bonds_to_the_face_Å": ["O–Au 2.21, O–Au 2.34"], "packings_relaxed_with_the_potential": 234, "DFT's_other_packings_above_it_eV_per_molecule": [0.02, 0.05, 0.06]}, {"molecules_per_nm²": 3.92, "area_per_molecule_Å²": 25.5, "molecules_in_the_cell": 2, "k_points": "4×9", "energy_of_the_equation_per_molecule_eV": {"rev-vdW-DF2": -1.31, "r²SCAN+rVV10": -1.47, "optB88-vdW": -1.79, "BEEF-vdW": -0.7}, "energy_per_area_in_rev-vdW-DF2_eV_per_nm²": -5.1, "change_of_work_function_eV": {"rev-vdW-DF2": 0.14, "r²SCAN+rVV10": 0.28, "optB88-vdW": 0.17, "BEEF-vdW": 0.36}, "work_function_of_the_clean_slab_eV": {"rev-vdW-DF2": 5.49, "r²SCAN+rVV10": 5.3, "optB88-vdW": 5.51, "BEEF-vdW": 5.39}, "tilt_of_each_tail_degrees": [47, 44], "thickness_Å": 13.6, "gauche_bonds_within_the_cell's_tails": 0, "each_molecule's_bonds_to_the_face_Å": ["O–Au 2.21, O–Au 2.24", "O–Au 2.34, O–Au 2.44"], "packings_relaxed_with_the_potential": 236, "DFT's_other_packings_above_it_eV_per_molecule": [0.03, 0.07, 0.18, 0.21]}, {"molecules_per_nm²": 3.43, "area_per_molecule_Å²": 29.1, "molecules_in_the_cell": 1, "k_points": "7×8", "energy_of_the_equation_per_molecule_eV": {"rev-vdW-DF2": -1.31, "r²SCAN+rVV10": -1.46, "optB88-vdW": -1.79, "BEEF-vdW": -0.76}, "energy_per_area_in_rev-vdW-DF2_eV_per_nm²": -4.5, "change_of_work_function_eV": {"rev-vdW-DF2": 0.09, "r²SCAN+rVV10": 0.23, "optB88-vdW": 0.13, "BEEF-vdW": 0.32}, "work_function_of_the_clean_slab_eV": {"rev-vdW-DF2": 5.46, "r²SCAN+rVV10": 5.26, "optB88-vdW": 5.48, "BEEF-vdW": 5.35}, "tilt_of_each_tail_degrees": [53], "thickness_Å": 12.2, "gauche_bonds_within_the_cell's_tails": 0, "each_molecule's_bonds_to_the_face_Å": ["O–Au 2.25, O–Au 2.33"], "packings_relaxed_with_the_potential": 240, "DFT's_other_packings_above_it_eV_per_molecule": [0.07, 0.17]}], "between_the_densities": {"molecules_per_nm²_with_the_lowest_energy_per_molecule": {"rev-vdW-DF2": 4.58, "r²SCAN+rVV10": 4.58, "optB88-vdW": 4.58, "BEEF-vdW": 3.43}, "one_density_is_within_0.05_eV_of_the_lowest_in_every_method": true, "energy_of_each_added_molecule_eV": {"from 3.43 to 3.92 per nm²": {"rev-vdW-DF2": -1.3, "r²SCAN+rVV10": -1.6, "optB88-vdW": -1.8, "BEEF-vdW": -0.3}, "from 3.92 to 4.58 per nm²": {"rev-vdW-DF2": -1.9, "r²SCAN+rVV10": -2.2, "optB88-vdW": -2.6, "BEEF-vdW": -0.8}}, "note": "An added molecule's energy is a small difference between two layers, which magnifies their errors several times."}, "structure_of_one_layer": {"molecules_per_nm²": 4.58, "cell_Å": [[-0.0, 5.022, 0.0], [-4.349, -2.511, 0.0], [0.0, 0.0, 42.0]], "atoms_Å": ["Au -2.90 1.67 1.00 held", "Au -1.45 0.84 3.37 held", "Au -0.01 0.01 5.75", "Au -2.92 1.69 8.10", "Au -1.45 -0.84 1.00 held", "Au 0.00 3.35 3.37 held", "Au -2.91 -0.01 5.76", "Au -1.47 -0.84 8.11", "Au 0.00 1.67 1.00 held", "Au -2.90 -1.67 3.37 held", "Au -1.44 2.52 5.76", "Au -0.01 1.68 8.15", "O -0.19 1.64 10.49", "P -1.20 0.60 10.99", "O -1.21 -0.76 10.30", "O -2.69 1.23 10.91", "C -0.87 0.28 12.74", "C -1.87 -0.69 13.37", "C -1.43 -1.17 14.75", "C -2.42 -2.13 15.41", "C -1.96 -2.65 16.77", "C -2.95 -3.61 17.42", "C -2.48 -4.15 18.77", "C -3.48 -5.11 19.42", "C -3.02 -5.65 20.78", "C -4.00 -6.65 21.38", "C -3.52 -7.22 22.71", "O -4.34 -8.30 23.19", "H -3.41 0.53 10.83", "H -0.85 1.25 13.28", "H 0.15 -0.13 12.77", "H -2.00 -1.56 12.70", "H -2.87 -0.21 13.44", "H -0.44 -1.67 14.67", "H -1.27 -0.30 15.42", "H -2.61 -2.99 14.73", "H -3.40 -1.63 15.52", "H -0.98 -3.16 16.65", "H -1.77 -1.80 17.45", "H -3.93 -3.10 17.55", "H -3.15 -4.46 16.73", "H -1.51 -4.66 18.64", "H -2.28 -3.30 19.45", "H -4.45 -4.60 19.54", "H -3.66 -5.96 18.73", "H -2.03 -6.13 20.67", "H -2.88 -4.81 21.48", "H -4.16 -7.49 20.68", "H -4.98 -6.16 21.52", "H -3.45 -6.41 23.46", "H -2.51 -7.65 22.59", "H -5.20 -7.93 23.48"]}, "run_times": ["rev-vdW-DF2 relaxation of a molecule in VASP, with the learned potential PET-MAD-S choosing the steps, 4 runs (41 atoms): 391 to 635 s each on 32 vCPUs (AMD EPYC).", "single points of a molecule in VASP, in rev-vdW-DF2, optB88-vdW, BEEF-vdW (41 atoms): 490 s on 32 vCPUs (AMD EPYC).", "single points of a molecule in VASP, in r²SCAN+rVV10 (41 atoms): 431 s on 32 vCPUs (AMD EPYC).", "rev-vdW-DF2 relaxation of a molecule in VASP, with the learned potential PET-MAD-S choosing the steps (2 atoms): 160 s on 8 vCPUs (AMD EPYC).", "single points of a molecule in VASP, in rev-vdW-DF2, optB88-vdW, BEEF-vdW (2 atoms): 206 s on 8 vCPUs (AMD EPYC).", "single points of a molecule in VASP, in r²SCAN+rVV10 (2 atoms): 183 s on 8 vCPUs (AMD EPYC).", "search over packings with the learned potential PET-MAD-S and D3, 12 runs (24 to 56 atoms): 103 to 589 s each on 16 vCPUs (AMD EPYC, Intel Xeon).", "rev-vdW-DF2 relaxation in VASP, with the learned potential PET-MAD-S choosing the steps, 12 runs (52 to 108 atoms): 537 to 1,966 s each on 32 vCPUs (AMD EPYC).", "rev-vdW-DF2 relaxation in VASP, with the learned potential PET-MAD-S choosing the steps, 6 runs (12 to 28 atoms): 314 to 1,028 s each on 16 vCPUs (AMD EPYC, Intel Xeon).", "single points in VASP, in rev-vdW-DF2, optB88-vdW, BEEF-vdW, 3 runs (52 to 108 atoms): 969 to 2,810 s each on 32 vCPUs (AMD EPYC, Intel Xeon).", "single points in VASP, in r²SCAN+rVV10, 6 runs (12 to 108 atoms): 1,267 to 5,784 s each on 32 vCPUs (AMD EPYC, Intel Xeon).", "single points in VASP, in rev-vdW-DF2, with spin, 3 runs (52 to 108 atoms): 407 to 820 s each on 32 vCPUs (AMD EPYC, Intel Xeon).", "single points in VASP, in rev-vdW-DF2, optB88-vdW, BEEF-vdW, 3 runs (12 to 28 atoms): 998 to 2,439 s each on 16 vCPUs (AMD EPYC).", "search over packings with the learned potential PET-MAD-S and D3, 6 runs (52 to 108 atoms): 321 to 884 s each on 32 vCPUs (AMD EPYC)."]}